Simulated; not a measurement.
{"formula": "CmSb5O12", "space_group": "R-3m", "property": "orbital make-up of the electronic states", "method": {"name": "r²SCAN, with Löwdin's projections of the states", "program": "our DFT code", "known_error": "In our tests on 61 crystals, our DFT code and VASP agreed within 0.05 eV on a centre and 1 point on a share nine times in ten, but another choice of orbitals often changes a share by 10 to 60% of itself, and typically moves a centre by 0.1 eV, or by 0.3 for an early metal's d and 0.7 for a metal's p."}, "notes": ["Our DFT code projects the states on free atoms' orbitals, made orthogonal by Löwdin's method, and our own script averages over energy, so counts and shares are approximate.", "A shell's centre is the mean energy of the middle 80% of its filled states, over all its element's atoms, and its marks are the means around their 10% and 90% points. Its count includes its share of the bonds, so a formally empty shell has one too.", "What a shell has below the lowest energy that is counted, as in the 2s bands of N, O and F, is left out, so its count can be short.", "Energies are from the valence-band top, and states are counted down to −12 eV, or −17 for Sb 5s. A shell may have gaps between its marks, so its centre is a mean and needn't be a level. Weight in a distant band can pull a mark far out, and the centre too.", "In reality the 5f states of Cm are much changed by spin–orbit coupling and by correlation, which are left out, so their figures are only a rough guide.", "The shares of the highest filled and the lowest empty state are means over any states that are degenerate with them. Those within 0.3 eV can differ, since a flatter band nearby can outweigh that state.", "The rest of the states lies in shells that aren't named, such as most elements' outer s, or in no orbital, as between the atoms. Most metals' empty p shells aren't projected on, so their neighbours' counts and shares take in part of that weight.", "The d shell of Cm is wide enough to take in part of the neighbours' states, so its weight in the filled states can be too high.", "These states are calculated without spin–orbit coupling, which would split Sb 5p.", "The remaining notes are on the crystal's structure and ground state.", "Nearly all the compounds of Cm from which the hull is built are copies of like elements' compounds, so a missing competing phase is likelier than usual.", "The gap in r²SCAN is typically 20 to 30% too narrow, by our tests.", "With spin–orbit coupling a gap in r²SCAN is usually too narrow, so it needn't be nearer the real one than the gap without.", "r²SCAN can choose the wrong magnetic order, or give one to a crystal that really has none."], "caution": "The crystal's structure or ground state is in some doubt; see the notes after the results.", "values": {"filled_shells": {"Cm 6d": {"electrons_per_atom": 1.0, "centre_eV": -2.69, "lower_mark_eV": -5.1, "upper_mark_eV": -1.3}, "Cm 5f": {"electrons_per_atom": 7.1, "centre_eV": -0.93, "lower_mark_eV": -1.9, "upper_mark_eV": -0.2}, "Sb 5s": {"electrons_per_atom": 1.0, "centre_eV": -6.5, "lower_mark_eV": -9.2, "upper_mark_eV": -0.5}, "Sb 5p": {"electrons_per_atom": 1.2, "centre_eV": -3.9, "lower_mark_eV": -6.7, "upper_mark_eV": -0.8}, "O 2p": {"electrons_per_atom": 5.0, "centre_eV": -2.47, "lower_mark_eV": -6.2, "upper_mark_eV": -0.7}}, "shares_within_0.3_eV_of_the_valence_band_top_percent": {"O 2p": 56, "Cm 5f": 26, "Sb 5s": 8, "Sb 5p": 7, "the rest": 2}, "shares_within_0.3_eV_of_the_conduction_band_bottom_percent": {"Sb 5s": 30, "Sb 5p": 24, "O 2p": 24, "Cm 5f": 5, "the rest": 17}, "shares_of_the_highest_filled_state_percent": {"O 2p": 66, "Cm 5f": 24, "Sb 5s": 6, "Sb 5p": 3, "the rest": 1}, "shares_of_the_lowest_empty_state_percent": {"Sb 5p": 34, "Sb 5s": 27, "O 2p": 19, "the rest": 20}, "other_spins_edge_below_the_valence_band_top_eV": 0.1, "other_spins_edge_above_the_conduction_band_bottom_eV": 0.02, "top_and_bottom_have_opposite_spins": false}, "structure": {"cell": {"a": 7.291, "c": 16.285}, "sites": [["Cm", "3a", 0, 0, 0], ["Sb", "6c", 0, 0, 0.3505], ["Sb", "9d", 0.5, 0, 0.5], ["O", "18h", 0.1244, 0.8756, 0.1325], ["O", "18h", 0.1321, 0.8679, 0.715]], "relaxed_in": "r²SCAN", "starting_structure": "a guess, made by putting other elements into another crystal's structure, with its cell estimated from like compounds, by learned potentials and a fit to DFT's volumes"}, "ground_state": {"method": "r²SCAN", "program": "our DFT code", "energy_above_hull_meV_per_atom": 5, "magnetic_order": "ferromagnetic", "kind_of_order_is_decided_in_this_method": false}, "notes_on_the_results": {"notes": ["The remaining notes are on the crystal's structure and ground state.", "The magnetic order is undecided, since the lowest states are too close to rank with confidence."]}, "run_times": {"this_property": ["Our DFT code, r²SCAN single point with density of states (18 atoms, 5×5×5 k-mesh, 10×10×10 k-mesh for the density of states, spin-polarised): 62 s on 16 vCPUs (Intel Xeon)."]}}